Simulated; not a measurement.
{"material": "Fm-3m PbSe(110) on Ia-3d Gd₃Ga₅O₁₂(110)", "family": "junctions of semiconductors and insulators", "design": {"substrate": "Gd3Ga5O12", "film": "PbSe", "fit": 1}, "method": "One abrupt interface between two stoichiometric slabs in vacuum, at 0 K, with the film strained to the substrate. Indices are on the axes of each space group's standard setting. Each crystal was relaxed beforehand in r²SCAN+rVV10 in VASP. The learned potential PET-MAD ranked its faces and endings, and with D3 chose the arrangement, and but for magnetic metals and some other magnets set the film's thinning and inner displacements and each slab's far face, which DFT holds as they are. r²SCAN+rVV10 in our DFT code (PAW, 480 eV, dipole correction) relaxed up to 6 Å on each side of the interface, and the same atoms of each slab alone, for up to three pairs of endings. The values are those of the pair with the highest work of separation less the cost of its two cuts, which is the potential's less what the bare slabs gain in DFT. Band edges are those of the unstrained bulk crystals in HSE06, plus any spin–orbit shift, lined up by the atoms' potentials in each slab's middle, and followed to the interface along any field there. The spin–orbit shifts of PbSe are HSE06's own, on that build. They're how far the whole zone's edges move, against the mean potential, when the coupling is turned on. The spin–orbit shifts of Gd₃Ga₅O₁₂ are from r²SCAN in VASP.", "check_against_measurements": {"summary": "The valence offsets were compared with published measurements on 103 pairs, whatever face was measured, and the conduction offsets on 40, many of them derived from measured gaps. They were 0.91 and 0.93 eV off (root mean square). Half of the valence offsets were within 0.38 eV, but 19 missed by over 1 eV, and the worst by 3.9 eV. Sorted afterwards, those with a face that is said to be made neutral by a partly filled plane, or with a warning of a field, did no better than predicting no change, and those with a gap of over 6 eV were about 1.2 eV off. The work and the dipole are unchecked. About a fifth of the library was added after this comparison: most of its magnets, ordered alloys and semimetals, every crystal of over 24 atoms, and those with Pr, Nd or a noble gas.", "properties": {"valence offset": {"bar": "missed, with a mean error in a change of 0.92 eV, against a bar of 0.35 and 1.76 for predicting no change", "least_change_taken_as_resolved": "0.95 eV"}, "conduction offset": {"bar": "missed, with a mean error in a change of 0.70 eV, against a bar of 0.35 and 1.42 for predicting no change", "least_change_taken_as_resolved": "0.95 eV"}}}, "known_limit": "Where our DFT code holds a lanthanide's 4f shell in the core, it uses pslibrary's PAW files with an added f projector. That projector was set by agreement with VASP, so a repeat in VASP isn't wholly independent. Our DFT code often warns that a k-mesh, which is shifted off Γ, lacks the crystal's symmetry. For 107 bulk crystals with that warning, the HSE06 gaps were within 0.1 eV of VASP's. Its effect on the slabs is untested.", "warnings": ["The 4f electrons of Gd are held in the core, as for a trivalent atom, by pslibrary's PAW files with an added f projector that was set by agreement with VASP.", "Only those faces of Gd₃Ga₅O₁₂ that have small cells were tried, so it may have one of lower energy.", "Nothing tests how far the two crystals would react in time, or whether this interface could be grown. Other faces, endings or oxygen contents can give very different values."], "caution": "Some of these results are doubtful; see the notes after them.", "substrate": {"formula": "Gd3Ga5O12", "space_group": "Ia-3d", "lattice_lengths_A": [12.321, 12.321, 12.321], "face": "(110)", "cells_in_the_ending": 1, "outer_planes_before_relaxing": "O, GdGa at 0.4 Å, O₃ at 0.9 Å, Gd₂Ga₂O₄ at 1.6 Å (the cut goes through a plane of O₄, and leaves it partly filled, with O)", "on_the_relaxed_bare_face": "each element's outermost atom lies at a depth of 0.0 Å for O, 0.7 Å for Gd and 0.7 Å for Ga", "hse06_gap_eV": 5.2, "r2scan_rvv10_gap_without_spin_orbit_coupling_eV": 4.09, "spin_orbit_coupling_included": true, "bare_ionisation_energy_eV": 6.67, "bare_electron_affinity_eV": 1.47}, "film": {"formula": "PbSe", "space_group": "Fm-3m", "lattice_lengths_A": [6.145, 6.145, 6.145], "face": "(110)", "cells_in_the_ending": 1, "outer_planes_before_relaxing": "PbSe, PbSe at 2.2 Å", "on_the_relaxed_bare_face": "each element's outermost atom lies at a depth of 0.0 Å for Se and 0.0 Å for Pb", "note": "The lattice lengths are the unstrained crystal's, and the bare levels the strained film's.", "hse06_gap_eV": 0.15, "r2scan_rvv10_gap_without_spin_orbit_coupling_eV": 0.57, "spin_orbit_coupling_included": true, "bare_ionisation_energy_eV": 4.61, "bare_electron_affinity_eV": 4.46}, "fit": "4 cells of PbSe(110) on 1 of Gd₃Ga₅O₁₂(110), with [1-11] along [1-1-1], in 107.3 Å² and 288 atoms; the film is strained by +0.2% and +0.2% in the plane and −0.1% along its normal", "values": {"valence_offset_eV": 2.89, "conduction_offset_eV": -2.16, "work_of_separation_J_per_m2": 1.32, "shortest_distance_across_A": 2.2, "interface_dipole_eV": 0.83, "alignment": "straddling (type I), with the lower conduction edge in PbSe and the higher valence edge in PbSe"}, "standard_errors": {}, "definitions": {"valence_offset_eV": "The film's valence edge less the substrate's.", "conduction_offset_eV": "The film's conduction edge less the substrate's.", "work_of_separation_J_per_m2": "The energy to part the interface into two relaxed slabs, with the film still strained.", "shortest_distance_across_A": "The shortest distance between an atom of the substrate and one of the film.", "interface_dipole_eV": "How far joining raises the film's levels against the substrate's, from where a common vacuum level puts them."}, "search": ["the learned potential PET-MAD, with D3's dispersion, relaxed 32 placings, and has a work of separation of 1.31 J/m² for this one", "Gd₃Ga₅O₁₂ ends, before relaxing and in one cell of its face, in O, GdGa at 0.4 Å, O₃ at 0.9 Å, Gd₂Ga₂O₄ at 1.6 Å (the cut goes through a plane of O₄, and leaves it partly filled, with O)", "PbSe ends, before relaxing and in one cell of its face, in PbSe, PbSe at 2.2 Å", "the potential has no spin, and was given Y in place of Gd"], "other_endings": [], "bonding": "shortest distance across 2.20 Å (Pb–O, the film's atom first); contacts within 1.17 times their covalent radii and 0.7 Å of both atoms' shortest: Pb–O 4.7 per nm² at 2.20–2.47 Å, Se–Ga 2.8 per nm² at 2.42–2.46 Å, Se–Gd 1.9 per nm² at 2.98–2.99 Å", "structure": {"cell_A": [[10.67, 0.0, 0.0], [-3.557, 10.06, 0.0], [0.0, 0.0, 60.48]], "symbols": "O Gd Ga O O O Gd Gd Ga Ga O O O O O O O O Ga Ga Ga Ga O O O O O O O O Gd Gd Ga Ga O O O O Gd Gd Ga Ga O O O O Gd Gd Ga Ga O O O O O O O O Ga Ga Ga Ga O O O O O O O O Gd Gd Ga Ga O O O O Gd Gd Ga Ga O O O O Gd Gd Ga Ga O O O O O O O O Ga Ga Ga Ga O O O O O O O O Gd Gd Ga Ga O O O O Gd Gd Ga Ga O O O O Gd Gd Ga Ga O O O O O O O O Ga Ga Ga Ga O O O O O O O O Gd Gd Ga Ga O O O O Gd Gd Ga Ga O O O O Gd Gd Ga Ga O O O O O O O O Ga Ga Ga Ga O O O O O O O O Gd Gd Ga Ga O O O Gd Ga O Pb Se Pb Se Pb Se Pb Se Pb Se Pb Se Pb Se Pb Se Pb Se Pb Se Pb Se Pb Se Pb Se Pb Se Pb Se Pb Se Pb Se Pb Se Pb Se Pb Se Pb Se Pb Se Pb Se Pb Se Pb Se Pb Se Pb Se Pb Se Pb Se Pb Se Pb Se Pb Se Pb Se Pb Se Pb Se Pb Se Pb Se Pb Se Pb Se Pb Se Pb Se Pb Se Pb Se Pb Se", "substrate_atoms": 200, "positions_from_the_learned_potential_A": [[2.56, 2.53, 7.52], [6.32, 5.04, 8.21], [4.1, 2.23, 8.22], [5.38, 1.04, 8.32], [2.32, 5.17, 8.59], [-0.43, 5.06, 8.51], [0.99, 3.29, 8.8], [0.98, 6.77, 9.05], [4.29, 8.15, 9.19], [8.16, 1.79, 9.13], [9.82, 1.32, 8.78], [2.63, 8.53, 8.86], [7.59, 6.22, 9.27], [4.85, 3.75, 9.14], [4.89, 6.44, 9.18], [7.63, 3.52, 9.13], [0.24, 8.87, 9.75], [1.49, 1.21, 9.87], [-0.01, 0.18, 10.14], [-1.66, 5.09, 9.95], [3.52, 5.0, 10.0], [1.76, 10.02, 9.88], [7.11, 1.03, 10.38], [5.54, 8.97, 10.18], [2.28, 3.66, 10.77], [-0.49, 6.43, 10.83], [-0.56, 3.7, 10.84], [2.34, 6.36, 10.9], [-2.67, 8.69, 11.04], [4.42, 1.46, 11.04], [6.35, 6.92, 11.08], [6.22, 3.09, 11.12], [2.61, 1.88, 11.12], [-0.85, 8.24, 11.05], [4.83, 4.97, 11.5], [7.64, 5.02, 11.56], [2.27, 9.33, 11.79], [10.12, 0.77, 11.87], [0.89, 5.03, 12.19], [7.97, 0.0, 12.28], [2.67, 7.58, 12.22], [9.74, 2.55, 12.21], [4.48, 7.76, 12.56], [7.96, 2.33, 12.61], [-0.49, 8.73, 12.82], [2.25, 1.33, 12.85], [4.44, 0.62, 13.24], [-2.65, 9.42, 13.29], [8.01, 5.63, 13.25], [4.44, 4.42, 13.24], [5.45, 2.86, 13.28], [7.01, 7.2, 13.27], [0.12, 3.26, 13.54], [1.66, 6.8, 13.54], [-0.87, 5.91, 13.63], [2.65, 4.15, 13.63], [5.8, 9.47, 14.12], [6.64, 0.59, 14.12], [7.11, 2.51, 14.36], [1.78, 2.51, 14.36], [5.34, 7.54, 14.36], [0.0, 7.54, 14.36], [4.87, 5.62, 14.59], [7.58, 4.44, 14.59], [0.87, 9.18, 15.08], [0.91, 0.88, 15.08], [3.43, 1.77, 15.18], [-1.66, 8.29, 15.18], [8.77, 2.18, 15.41], [3.68, 7.88, 15.41], [-0.89, 4.4, 15.45], [2.67, 5.66, 15.45], [2.67, 9.43, 15.45], [9.78, 0.63, 15.45], [0.47, 6.38, 15.9], [1.31, 3.68, 15.9], [6.21, 7.36, 16.14], [6.24, 2.7, 16.14], [2.67, 0.0, 16.53], [6.22, 5.03, 16.53], [-2.67, 7.54, 16.53], [4.45, 2.51, 16.53], [8.42, 5.79, 16.93], [4.03, 4.27, 16.93], [9.42, 0.05, 17.17], [3.03, 10.01, 17.17], [4.45, 8.17, 17.62], [8.0, 1.89, 17.62], [0.89, 3.14, 17.62], [0.89, 6.92, 17.62], [2.69, 6.48, 17.66], [-0.91, 3.58, 17.66], [4.08, 1.31, 17.89], [-2.3, 8.75, 17.89], [1.25, 1.37, 17.99], [0.52, 8.69, 17.99], [7.24, 3.95, 18.48], [5.21, 6.11, 18.48], [3.56, 5.03, 18.71], [5.34, 0.0, 18.71], [0.0, 0.0, 18.71], [-1.78, 5.03, 18.71], [-0.12, 6.11, 18.95], [1.9, 3.95, 18.95], [5.86, 8.69, 19.44], [6.59, 1.37, 19.44], [3.03, 8.75, 19.53], [9.42, 1.31, 19.53], [4.43, 3.58, 19.77], [8.02, 6.48, 19.77], [2.67, 1.89, 19.8], [-0.89, 8.17, 19.8], [6.22, 6.92, 19.8], [6.22, 3.14, 19.8], [-2.3, 10.01, 20.26], [4.08, 0.05, 20.26], [-1.31, 4.27, 20.49], [3.09, 5.79, 20.49], [8.0, 0.0, 20.89], [0.89, 5.03, 20.89], [-0.89, 2.51, 20.89], [2.67, 7.54, 20.89], [0.91, 2.7, 21.29], [0.87, 7.36, 21.29], [6.64, 3.68, 21.52], [5.8, 6.38, 21.52], [8.0, 5.66, 21.98], [4.45, 4.4, 21.98], [4.45, 0.63, 21.98], [-2.67, 9.43, 21.98], [-1.66, 7.88, 22.01], [3.43, 2.18, 22.01], [3.68, 8.29, 22.25], [8.77, 1.77, 22.25], [6.24, 0.88, 22.34], [6.21, 9.18, 22.34], [2.25, 4.44, 22.83], [-0.47, 5.62, 22.83], [0.0, 7.54, 23.07], [5.34, 7.54, 23.07], [1.78, 2.51, 23.07], [7.11, 2.51, 23.07], [1.31, 0.59, 23.3], [0.47, 9.47, 23.3], [7.98, 4.15, 23.8], [4.46, 5.91, 23.8], [6.99, 6.8, 23.89], [5.46, 3.26, 23.89], [1.67, 7.23, 24.14], [0.12, 2.84, 24.16], [2.69, 9.42, 24.11], [9.79, 0.63, 24.15], [-0.88, 4.4, 24.17], [2.66, 5.67, 24.14], [7.62, 1.31, 24.57], [4.87, 8.71, 24.63], [2.6, 2.3, 24.87], [-0.87, 7.75, 24.82], [6.23, 5.03, 25.2], [-0.89, 10.05, 25.16], [4.39, 2.58, 25.21], [-2.65, 7.56, 25.22], [4.84, 0.8, 25.48], [-3.04, 9.31, 25.7], [2.28, 5.06, 25.81], [-0.52, 4.95, 25.91], [0.91, 3.14, 26.39], [0.93, 6.91, 26.35], [4.44, 8.15, 26.33], [8.01, 1.87, 26.26], [9.79, 1.4, 26.4], [2.65, 8.67, 26.38], [7.65, 6.34, 26.54], [4.8, 3.78, 26.53], [4.88, 6.41, 26.69], [7.59, 3.6, 26.63], [0.09, 9.04, 27.08], [1.64, 1.11, 27.38], [-3.49, 10.06, 27.49], [8.88, 5.03, 27.43], [3.53, 5.08, 27.42], [5.19, 0.14, 27.21], [6.94, 0.97, 27.5], [5.5, 8.92, 27.69], [2.37, 3.66, 28.09], [-0.59, 6.53, 28.12], [-0.55, 3.71, 28.26], [2.29, 6.37, 28.09], [-2.61, 8.68, 28.69], [4.55, 1.51, 28.38], [6.4, 6.72, 28.43], [6.17, 3.25, 28.39], [2.79, 1.93, 28.61], [-0.79, 8.34, 28.57], [4.86, 4.98, 28.95], [7.59, 5.0, 28.83], [9.9, 0.87, 29.33], [4.3, 9.99, 29.18], [9.38, 2.68, 29.57], [7.57, 2.09, 29.82], [-2.83, 9.92, 52.92], [2.34, 2.14, 52.96], [0.62, 3.49, 51.03], [9.5, 0.95, 51.0], [-2.94, 9.76, 48.63], [2.42, 2.25, 48.63], [0.63, 3.49, 46.55], [9.52, 0.97, 46.55], [-2.93, 9.77, 44.38], [2.4, 2.23, 44.38], [0.63, 3.49, 42.21], [9.52, 0.97, 42.21], [-2.93, 9.77, 40.04], [2.4, 2.23, 40.04], [0.63, 3.49, 37.87], [9.52, 0.97, 37.87], [-2.74, 9.79, 35.59], [2.43, 2.24, 35.83], [0.66, 3.37, 33.56], [9.75, 0.85, 33.58], [-3.04, 9.71, 31.01], [2.29, 2.03, 30.99], [0.73, 7.41, 52.92], [2.34, 9.69, 52.96], [4.17, 0.97, 51.03], [-1.17, 8.49, 51.0], [0.61, 7.24, 48.63], [2.42, 9.79, 48.63], [4.18, 0.97, 46.55], [-1.15, 8.52, 46.55], [0.63, 7.26, 44.38], [2.4, 9.77, 44.38], [4.18, 0.97, 42.21], [-1.15, 8.52, 42.21], [0.63, 7.26, 40.04], [2.4, 9.77, 40.04], [4.18, 0.97, 37.87], [-1.15, 8.52, 37.87], [0.59, 7.3, 35.58], [2.42, 9.8, 35.76], [4.16, 0.32, 32.35], [-1.17, 8.54, 33.47], [0.91, 5.41, 29.5], [1.06, 8.7, 30.15], [7.84, 2.38, 52.92], [-1.22, 4.66, 52.96], [7.73, 6.0, 51.03], [5.95, 3.46, 51.0], [7.72, 2.21, 48.63], [-1.14, 4.76, 48.63], [7.74, 6.0, 46.55], [5.96, 3.49, 46.55], [7.74, 2.23, 44.38], [-1.15, 4.74, 44.38], [7.74, 6.0, 42.21], [5.96, 3.49, 42.21], [7.74, 2.23, 40.04], [-1.15, 4.74, 40.04], [7.74, 6.0, 37.87], [5.96, 3.49, 37.87], [7.77, 2.13, 35.9], [-1.26, 4.75, 35.48], [7.66, 6.02, 33.43], [5.55, 4.01, 32.99], [7.4, 2.07, 32.18], [-1.35, 4.03, 31.58], [4.29, 4.89, 52.92], [5.89, 7.17, 52.96], [4.17, 8.52, 51.03], [2.39, 5.98, 51.0], [4.17, 4.73, 48.63], [5.97, 7.28, 48.63], [4.18, 8.52, 46.55], [2.4, 6.0, 46.55], [4.18, 4.74, 44.38], [5.96, 7.26, 44.38], [4.18, 8.52, 42.21], [2.4, 6.0, 42.21], [4.18, 4.74, 40.04], [5.96, 7.26, 40.04], [4.18, 8.52, 37.87], [2.4, 6.0, 37.87], [4.03, 4.75, 35.55], [5.98, 7.26, 35.57], [4.11, 8.46, 33.74], [2.33, 6.12, 33.63], [3.88, 5.23, 30.98], [5.25, 7.8, 30.98]], "relaxed_positions_A": [[2.56, 2.53, 7.52], [6.32, 5.04, 8.21], [4.1, 2.23, 8.22], [5.38, 1.04, 8.32], [2.32, 5.17, 8.59], [-0.43, 5.06, 8.51], [0.99, 3.29, 8.8], [0.98, 6.77, 9.05], [4.29, 8.15, 9.19], [8.16, 1.79, 9.13], [9.82, 1.32, 8.78], [2.63, 8.53, 8.86], [7.59, 6.22, 9.27], [4.85, 3.75, 9.14], [4.89, 6.44, 9.18], [7.63, 3.52, 9.13], [0.24, 8.87, 9.75], [1.49, 1.21, 9.87], [-0.01, 0.18, 10.14], [-1.66, 5.09, 9.95], [3.52, 5.0, 10.0], [1.76, 10.02, 9.88], [7.11, 1.03, 10.38], [5.54, 8.97, 10.18], [2.28, 3.66, 10.77], [-0.49, 6.43, 10.83], [-0.56, 3.7, 10.84], [2.34, 6.36, 10.9], [-2.67, 8.69, 11.04], [4.42, 1.46, 11.04], [6.35, 6.92, 11.08], [6.22, 3.09, 11.12], [2.61, 1.88, 11.12], [-0.85, 8.24, 11.05], [4.83, 4.97, 11.5], [7.64, 5.02, 11.56], [2.27, 9.33, 11.79], [10.12, 0.77, 11.87], [0.89, 5.03, 12.19], [7.97, 0.0, 12.28], [2.67, 7.58, 12.22], [9.74, 2.55, 12.21], [4.48, 7.76, 12.56], [7.96, 2.33, 12.61], [-0.49, 8.73, 12.82], [2.25, 1.33, 12.85], [4.44, 0.62, 13.24], [-2.65, 9.42, 13.29], [8.01, 5.63, 13.25], [4.44, 4.42, 13.24], [5.45, 2.86, 13.28], [7.01, 7.2, 13.27], [0.12, 3.26, 13.54], [1.66, 6.8, 13.54], [-0.87, 5.91, 13.63], [2.65, 4.15, 13.63], [5.8, 9.47, 14.12], [6.64, 0.59, 14.12], [7.11, 2.51, 14.36], [1.78, 2.51, 14.36], [5.34, 7.54, 14.36], [0.0, 7.54, 14.36], [4.87, 5.62, 14.59], [7.58, 4.44, 14.59], [0.87, 9.18, 15.08], [0.91, 0.88, 15.08], [3.43, 1.77, 15.18], [-1.66, 8.29, 15.18], [8.77, 2.18, 15.41], [3.68, 7.88, 15.41], [-0.89, 4.4, 15.45], [2.67, 5.66, 15.45], [2.67, 9.43, 15.45], [9.78, 0.63, 15.45], [0.47, 6.38, 15.9], [1.31, 3.68, 15.9], [6.21, 7.36, 16.14], [6.24, 2.7, 16.14], [2.67, 0.0, 16.53], [6.22, 5.03, 16.53], [-2.67, 7.54, 16.53], [4.45, 2.51, 16.53], [8.42, 5.79, 16.93], [4.03, 4.27, 16.93], [9.42, 0.05, 17.17], [3.03, 10.01, 17.17], [4.45, 8.17, 17.62], [8.0, 1.89, 17.62], [0.89, 3.14, 17.62], [0.89, 6.92, 17.62], [2.69, 6.48, 17.66], [-0.91, 3.58, 17.66], [4.08, 1.31, 17.89], [-2.3, 8.75, 17.89], [1.25, 1.37, 17.99], [0.52, 8.69, 17.99], [7.24, 3.95, 18.48], [5.21, 6.11, 18.48], [3.56, 5.03, 18.71], [5.34, 0.0, 18.71], [0.0, 0.0, 18.71], [-1.78, 5.03, 18.71], [-0.12, 6.11, 18.95], [1.9, 3.95, 18.95], [5.86, 8.69, 19.44], [6.59, 1.37, 19.44], [3.03, 8.75, 19.53], [9.42, 1.31, 19.53], [4.43, 3.58, 19.77], [8.02, 6.48, 19.77], [2.67, 1.89, 19.8], [-0.89, 8.17, 19.8], [6.22, 6.92, 19.8], [6.22, 3.14, 19.8], [-2.3, 10.01, 20.26], [4.08, 0.05, 20.26], [-1.31, 4.27, 20.49], [3.09, 5.79, 20.49], [8.0, 0.0, 20.89], [0.89, 5.03, 20.89], [-0.89, 2.51, 20.89], [2.67, 7.54, 20.89], [0.91, 2.7, 21.29], [0.87, 7.36, 21.29], [6.64, 3.68, 21.52], [5.8, 6.38, 21.52], [8.0, 5.66, 21.98], [4.45, 4.4, 21.98], [4.45, 0.63, 21.98], [-2.67, 9.43, 21.98], [-1.66, 7.88, 22.01], [3.43, 2.18, 22.01], [3.68, 8.29, 22.25], [8.77, 1.77, 22.25], [6.24, 0.88, 22.34], [6.21, 9.18, 22.34], [2.25, 4.44, 22.83], [-0.47, 5.62, 22.83], [0.0, 7.54, 23.07], [5.34, 7.54, 23.07], [1.78, 2.51, 23.07], [7.11, 2.51, 23.07], [1.31, 0.59, 23.3], [0.47, 9.47, 23.3], [7.98, 4.15, 23.8], [4.46, 5.91, 23.8], [6.99, 6.8, 23.89], [5.46, 3.26, 23.89], [1.67, 7.22, 24.13], [0.12, 2.85, 24.15], [2.68, 9.42, 24.14], [9.8, 0.63, 24.18], [-0.88, 4.4, 24.18], [2.66, 5.66, 24.15], [7.61, 1.33, 24.58], [4.88, 8.69, 24.64], [2.61, 2.31, 24.86], [-0.88, 7.74, 24.81], [6.23, 5.03, 25.23], [-0.9, 10.05, 25.2], [4.39, 2.58, 25.22], [-2.66, 7.56, 25.23], [4.85, 0.81, 25.51], [-3.05, 9.3, 25.73], [2.3, 5.05, 25.83], [-0.53, 4.96, 25.92], [0.91, 3.15, 26.42], [0.92, 6.91, 26.38], [4.46, 8.15, 26.35], [8.01, 1.86, 26.29], [9.79, 1.4, 26.43], [2.66, 8.66, 26.42], [7.67, 6.35, 26.57], [4.79, 3.76, 26.56], [4.88, 6.41, 26.72], [7.6, 3.6, 26.64], [0.09, 9.04, 27.11], [1.65, 1.1, 27.4], [-3.5, 10.07, 27.54], [8.89, 5.03, 27.46], [3.54, 5.07, 27.45], [5.19, 0.13, 27.23], [6.93, 0.97, 27.52], [5.5, 8.93, 27.7], [2.39, 3.65, 28.14], [-0.6, 6.52, 28.16], [-0.54, 3.71, 28.28], [2.3, 6.35, 28.12], [-2.61, 8.68, 28.72], [4.54, 1.48, 28.41], [6.41, 6.73, 28.5], [6.16, 3.23, 28.43], [2.79, 1.92, 28.66], [-0.79, 8.33, 28.61], [4.86, 4.99, 28.99], [7.61, 4.98, 28.86], [9.92, 0.86, 29.34], [4.28, 9.97, 29.25], [9.41, 2.68, 29.6], [7.6, 2.07, 29.85], [-2.86, 9.93, 52.92], [2.3, 2.14, 52.96], [0.58, 3.49, 51.02], [9.47, 0.95, 51.0], [-2.98, 9.76, 48.62], [2.38, 2.25, 48.62], [0.59, 3.49, 46.55], [9.48, 0.97, 46.55], [-2.97, 9.78, 44.38], [2.37, 2.23, 44.38], [0.59, 3.49, 42.21], [9.48, 0.97, 42.21], [-2.97, 9.78, 40.04], [2.37, 2.23, 40.04], [0.59, 3.49, 37.87], [9.48, 0.97, 37.87], [-2.78, 9.79, 35.62], [2.4, 2.22, 35.79], [0.66, 3.41, 33.6], [9.71, 0.84, 33.58], [-3.02, 9.72, 31.07], [2.34, 2.06, 31.04], [0.69, 7.41, 52.92], [2.3, 9.69, 52.96], [4.14, 0.97, 51.02], [-1.2, 8.5, 51.0], [0.58, 7.24, 48.62], [2.38, 9.79, 48.62], [4.15, 0.97, 46.55], [-1.19, 8.52, 46.55], [0.59, 7.26, 44.38], [2.37, 9.78, 44.38], [4.15, 0.97, 42.21], [-1.19, 8.52, 42.21], [0.59, 7.26, 40.04], [2.37, 9.78, 40.04], [4.15, 0.97, 37.87], [-1.19, 8.52, 37.87], [0.58, 7.32, 35.63], [2.36, 9.83, 35.74], [4.17, 0.32, 32.43], [-1.2, 8.53, 33.49], [0.92, 5.41, 29.55], [1.05, 8.67, 30.2], [7.81, 2.38, 52.92], [-1.25, 4.66, 52.96], [7.7, 6.0, 51.02], [5.91, 3.47, 51.0], [7.69, 2.21, 48.62], [-1.18, 4.76, 48.62], [7.7, 6.0, 46.55], [5.92, 3.49, 46.55], [7.7, 2.23, 44.38], [-1.19, 4.75, 44.38], [7.7, 6.0, 42.21], [5.92, 3.49, 42.21], [7.7, 2.23, 40.04], [-1.19, 4.75, 40.04], [7.7, 6.0, 37.87], [5.92, 3.49, 37.87], [7.73, 2.15, 35.91], [-1.28, 4.75, 35.51], [7.64, 6.02, 33.47], [5.53, 3.98, 33.08], [7.38, 2.04, 32.21], [-1.38, 4.03, 31.61], [4.25, 4.9, 52.92], [5.86, 7.17, 52.96], [4.14, 8.52, 51.02], [2.35, 5.98, 51.0], [4.13, 4.73, 48.62], [5.94, 7.28, 48.62], [4.15, 8.52, 46.55], [2.37, 6.0, 46.55], [4.15, 4.75, 44.38], [5.92, 7.26, 44.38], [4.15, 8.52, 42.21], [2.37, 6.0, 42.21], [4.15, 4.75, 40.04], [5.92, 7.26, 40.04], [4.15, 8.52, 37.87], [2.37, 6.0, 37.87], [3.99, 4.75, 35.61], [5.94, 7.25, 35.6], [4.1, 8.47, 33.78], [2.29, 6.11, 33.64], [3.88, 5.22, 31.05], [5.28, 7.8, 31.04]], "largest_force_eV_per_A": 0.009}, "notes_on_the_results": {"warnings": ["Gd₃Ga₅O₁₂'s bare levels, and so the dipole, are those of its partly filled plane, and may be far from a real surface's. So may the line-up, where the crystals hardly bond.", "Spin–orbit coupling may close or invert PbSe's gap, so its edges may be out by a few tenths of an eV.", "The joined cell has rearranged, moving an atom of Pb in PbSe by 2.6 Å, and another search could end elsewhere.", "The crystals have begun to react or mix, and the values include that. These atoms have lost at least half of their shortest bonds to their own crystal, and are bonded to the other: 1 Se of PbSe (from Pb to Ga).", "The comparison with measurements had no search of the whole zone, and took every spin–orbit shift from r²SCAN, so it doesn't test how the edges of PbSe are found here."]}, "run_times": ["structure search with the learned potential PET-MAD and D3 (288 atoms): 901 s on 16 vCPUs (AMD EPYC).", "r²SCAN+rVV10 potentials and edges of a bulk crystal in our DFT code (80 atoms): 51 s on 16 vCPUs (Intel Xeon).", "HSE06 band edges of a bulk crystal in our DFT code (80 atoms): 494 s on 60 vCPUs (AMD EPYC).", "r²SCAN+rVV10 potentials and edges of a bulk crystal in our DFT code (2 atoms): 4 s on 16 vCPUs (AMD EPYC).", "HSE06 band edges of a bulk crystal in our DFT code (2 atoms): 6 s on 16 vCPUs (AMD EPYC).", "r²SCAN+rVV10 relaxation of a slab in our DFT code, 2 runs (288 atoms): 4,085 to 5,169 s each on 60 vCPUs (Intel Xeon).", "r²SCAN+rVV10 single point of a slab in our DFT code (288 atoms): 876 s on 60 vCPUs (AMD EPYC).", "r²SCAN+rVV10 relaxation of a slab in our DFT code (200 atoms): 2,317 s on 16 vCPUs (AMD EPYC).", "r²SCAN+rVV10 single point of a slab in our DFT code (200 atoms): 588 s on 16 vCPUs (AMD EPYC).", "r²SCAN+rVV10 relaxation of a slab in our DFT code (88 atoms): 103 s on 16 vCPUs (Intel Xeon).", "r²SCAN+rVV10 single point of a slab in our DFT code (88 atoms): 76 s on 16 vCPUs (Intel Xeon).", "HSE06 band edges of Gd₃Ga₅O₁₂, at listed points and over the zone, in our DFT code (80 atoms): 77 s on 16 vCPUs (Intel Xeon).", "HSE06 band edges of PbSe, at listed points and over the zone, in our DFT code (2 atoms): 9 s on 16 vCPUs (Intel Xeon).", "HSE06 band edges of PbSe over the zone, without and with spin–orbit coupling, each started from r²SCAN, in our DFT code (2 atoms): 41 s on 16 vCPUs (Intel Xeon)."]}